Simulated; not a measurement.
{"material": "amorphous Ge₃₁Te₄₁.₄Se₂₇.₆", "family": "chalcogenide glasses", "design": {"Ge": 31, "As": 0, "Sb": 0, "Si": 0, "Ga": 0, "chalcogens": {"Te": 60, "Se": 40}}, "nominal_atomic_percent": {"Ge": 31, "Te": 41.4, "Se": 27.6}, "method": "One small cell of this glass, which a learned potential quenched from the melt. r²SCAN-D3 in the DFT code relaxed the atoms without spin, in a cell whose volume the potential had set, and HSE06 was run on the result. A gap lies between a cell's highest filled and lowest empty levels at Γ. The gap without tail states leaves about four orbitals per hundred atoms out of each band. The formation energy is from the elements' crystals, with no correction. The quench is many orders of magnitude faster than any real melt's, and the glass has no hydrogen or pores, so a deposited film may be denser or lighter. This composition may crystallise or unmix when it is really melted. In tests r²SCAN-D3 lowered the potential's resting cells by 20 to 75 meV/atom, so the potential's structures are approximate.", "check_against_measurements": "None of these values has been checked against measurements.", "atoms_in_the_cell": {"Ge": 25, "Se": 22, "Te": 33}, "shows_crystalline_order": false, "formation_energy_ev_per_atom": -0.053, "r2scan_gap_ev": 0.812, "r2scan_gap_without_tail_states_ev": 1.25, "hse06_gap_ev": 1.181, "hse06_gap_without_tail_states_ev": 1.674, "relaxation": {"converged": true, "steps": 30, "energy_change_ev": -2.896, "largest_force_left_ev_per_angstrom": 0.053}, "structure_from_the_learned_potential": {"cubic_cell_side_angstrom": 13.887, "positions_angstrom": {"Ge": [[4.898, 0.001, 11.349], [11.419, 0.653, 5.791], [13.626, 8.904, 5.611], [5.011, 6.529, 8.125], [11.709, 3.245, 0.629], [1.009, 1.009, 13.088], [13.365, 3.916, 4.363], [11.014, 3.017, 8.016], [11.194, 6.55, 9.944], [5.594, 11.808, 7.993], [12.907, 2.544, 11.206], [6.719, 11.043, 1.777], [11.708, 10.625, 8.327], [7.06, 2.649, 4.342], [5.428, 5.249, 12.009], [11.01, 9.908, 11.703], [9.19, 3.834, 11.642], [0.253, 9.462, 13.761], [3.293, 11.88, 0.268], [0.967, 9.912, 2.175], [8.666, 11.747, 10.641], [1.701, 5.409, 6.742], [4.042, 3.746, 5.747], [0.981, 6.269, 1.522], [8.446, 13.476, 3.116]], "Se": [[0.092, 3.383, 13.254], [12.391, 1.37, 2.142], [4.718, 2.384, 3.932], [9.992, 12.836, 4.867], [2.103, 3.039, 6.937], [0.5, 0.734, 10.763], [6.172, 12.689, 3.418], [4.473, 10.187, 6.59], [11.049, 12.19, 10.976], [8.655, 9.564, 11.623], [12.424, 8.714, 10.112], [11.33, 0.64, 8.186], [2.68, 11.547, 2.53], [4.951, 6.911, 13.662], [3.221, 5.81, 4.952], [11.765, 9.649, 0.041], [8.345, 1.883, 2.47], [5.372, 10.794, 13.689], [13.394, 5.83, 6.02], [6.789, 8.903, 2.843], [1.936, 7.902, 3.003], [5.72, 4.337, 7.339]], "Te": [[6.139, 8.278, 6.502], [1.245, 13.403, 7.238], [4.899, 5.466, 1.858], [2.477, 6.91, 8.702], [7.592, 1.242, 6.499], [13.308, 13.383, 0.653], [10.914, 8.856, 6.323], [3.198, 4.001, 11.364], [0.911, 7.1, 12.936], [8.69, 3.707, 9.086], [10.595, 1.651, 12.156], [4.359, 2.051, 9.805], [8.705, 5.392, 2.065], [10.779, 3.202, 5.306], [0.501, 10.726, 7.675], [12.79, 10.498, 3.608], [6.522, 6.784, 10.233], [4.234, 11.624, 10.209], [8.177, 11.465, 8.098], [7.486, 13.791, 11.798], [12.453, 5.593, 2.349], [10.267, 6.078, 12.389], [2.508, 4.146, 1.47], [9.099, 11.923, 1.134], [9.0, 8.131, 1.844], [9.598, 6.883, 7.866], [12.96, 4.447, 9.33], [5.047, 0.274, 6.932], [7.584, 5.211, 4.609], [3.655, 0.618, 13.747], [1.433, 11.269, 12.351], [13.842, 0.166, 4.909], [6.998, 3.409, 12.988]]}}, "structure_relaxed_by_dft": {"cubic_cell_side_angstrom": 13.887, "positions_angstrom": {"Ge": [[5.129, 13.774, 11.297], [11.366, 0.555, 5.459], [13.689, 8.744, 5.746], [5.028, 6.542, 7.97], [11.585, 3.697, 0.729], [0.689, 0.945, 13.457], [13.469, 3.974, 4.441], [11.463, 2.696, 8.07], [11.463, 6.677, 9.856], [5.742, 11.577, 8.114], [13.054, 3.035, 11.308], [6.587, 10.832, 1.778], [11.981, 10.858, 8.355], [6.865, 2.381, 4.556], [5.433, 5.115, 11.837], [10.976, 10.07, 11.804], [9.244, 4.02, 11.145], [0.29, 9.628, 13.743], [3.262, 11.949, 0.348], [0.967, 9.967, 2.205], [8.66, 11.779, 10.497], [1.602, 5.575, 6.755], [3.807, 3.713, 5.864], [1.117, 6.378, 1.581], [8.245, 13.349, 2.955]], "Se": [[13.855, 3.557, 13.488], [12.131, 1.825, 2.268], [4.49, 2.169, 4.209], [10.28, 12.813, 4.069], [1.879, 3.217, 7.196], [0.45, 1.124, 10.919], [6.168, 12.325, 3.613], [4.475, 10.062, 6.728], [10.977, 12.3, 11.013], [8.64, 9.677, 11.737], [12.447, 8.926, 10.166], [10.828, 0.284, 7.735], [2.238, 11.969, 2.489], [5.168, 6.707, 13.572], [3.056, 5.713, 4.89], [11.789, 9.809, 0.103], [7.872, 1.777, 2.484], [4.819, 10.163, 0.294], [13.284, 5.963, 6.065], [6.802, 8.62, 2.657], [2.248, 8.072, 2.854], [5.572, 4.228, 7.411]], "Te": [[5.933, 8.137, 6.074], [0.92, 13.609, 7.386], [5.122, 5.274, 1.769], [2.551, 7.049, 8.647], [7.586, 0.797, 6.52], [12.275, 13.784, 0.613], [11.076, 9.097, 6.441], [3.284, 3.697, 11.549], [0.806, 7.211, 13.001], [8.971, 3.954, 8.574], [10.73, 1.954, 11.569], [4.203, 1.816, 9.744], [8.715, 5.283, 2.336], [10.934, 3.15, 5.309], [0.777, 10.853, 7.826], [12.711, 10.001, 3.595], [6.385, 6.881, 10.146], [4.709, 11.321, 10.477], [8.298, 11.131, 7.972], [7.72, 0.188, 11.262], [12.515, 5.713, 2.459], [10.275, 6.198, 12.117], [2.587, 4.229, 1.531], [8.707, 11.969, 0.812], [9.291, 7.915, 2.707], [9.986, 6.667, 7.682], [13.562, 5.106, 9.763], [4.959, 13.873, 7.084], [7.441, 4.922, 4.883], [4.416, 0.332, 13.787], [1.388, 11.563, 12.403], [13.879, 0.04, 4.857], [7.241, 3.403, 12.653]]}}, "run_times": ["a learned potential's quench at 0.5 K/ps in LAMMPS, 4 melts to a run, 4 runs (399 to 401 atoms): 5,145 to 5,201 s each on 4 vCPUs (AMD EPYC).", "a learned potential's quench of 6 small cells in LAMMPS (80 atoms): 275 s on 4 vCPUs (AMD EPYC).", "r²SCAN-D3 relaxation, 6 runs (79 to 80 atoms): 273 to 1,057 s each on 16 vCPUs (AMD EPYC, Intel Xeon).", "r²SCAN-D3 single point, 6 runs (79 to 80 atoms): 9 to 28 s each on 16 vCPUs (AMD EPYC, Intel Xeon).", "HSE06 single point, 6 runs (79 to 80 atoms): 30 to 86 s each on 16 vCPUs (AMD EPYC, Intel Xeon)."]}